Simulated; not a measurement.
{"property": "wetting of a surface by a metal: the energies of its first pseudomorphic layers", "metal": "Zr", "substrate": "Ta(100)", "series": ["Whole layers on Ta(100), by the metal", "Whole layers of Zr, by the substrate"], "slab": "The slab was cut from the bulk crystal, and its lowest 2 atoms are held. Its cell has 10 atoms.", "method": "Plane-wave PAW DFT, with a dipole correction, a 15×15 k-mesh and 0.15 eV of Gaussian smearing, from which the energies are extrapolated to none. r²SCAN+rVV10 (cutoff 450 eV) chose the structures. PBEsol (420 eV), rev-vdW-DF2 (420 eV) and RPBE (420 eV) relaxed those again wherever they give a value, with no wider search. Each of these has its own lattice constant. In the DFT code each final energy had a search for lower electronic states with collinear spins, which doesn't try every magnetic order. There is no spin–orbit, zero-point or thermal term, and no vibrations were calculated. The free atom is in each method's lowest state, which needn't be the real atom's.", "search": "Each layer has one atom in the face's smallest cell. It was relaxed from each deep hollow of the best stack so far. Each method then relaxed the best again from a shifted start with no symmetry, while the other places may be saddles. The buried layer began as the first, with its atom and the substrate's top one swapped. The face's smallest cell allows nothing with a longer period, such as a slightly denser or looser layer, a dislocation, a ripple, or an alloy or antiferromagnetic order within a layer, any of which could lie lower. The clean face is unreconstructed too, which favours wetting where the real one reconstructs.", "definitions": "A layer's energy is the best stack's with it less the best without it, for each atom, over the unstrained bulk metal. If the first is negative, a whole layer is lower than large islands on this bare surface, so the metal wets it in equilibrium. If it's positive, this pseudomorphic layer alone doesn't wet.", "known_errors": "This method missed our own mark against measurements. In r²SCAN+rVV10 the first layer's sign gave the observed growth in 29 of 35 pairs, and wrongly said 'wets' in 1 and 'does not wet' in 5, while guessing that metals alone are wetted gets 29. Most of the latter misses are cobalt's. Real growth needn't be in equilibrium, and no nitride or carbide was among those pairs. On twelve of their own faces, metals' layers, which should be zero, were within 0.04 eV of it (about 1% of their cohesive energies). The smallest cell can hold a layer that isn't stable. Growing a stack layer by layer can miss a lower one. ", "layers'_energies_over_the_bulk_metal_eV": {"layer 1": {"r²SCAN+rVV10": -0.84, "PBEsol": -0.81, "rev-vdW-DF2": -0.76, "RPBE": -0.72}, "layer 2": {"r²SCAN+rVV10": 0.3, "PBEsol": 0.28, "rev-vdW-DF2": 0.27, "RPBE": 0.29}, "layer 3": {"r²SCAN+rVV10": 0.01, "PBEsol": 0.0, "rev-vdW-DF2": 0.01, "RPBE": 0.01}}, "agreement_on_the_sign": {"layer 1": "all 4 methods agree", "layer 2": "all 4 methods agree", "layer 3": "too close to tell, as a value is within 0.04 eV of zero"}, "first_layer's_change_of_the_surface_energy_J_per_m2": {"r²SCAN+rVV10": -1.23, "PBEsol": -1.21, "rev-vdW-DF2": -1.12, "RPBE": -1.03}, "first_layer's_binding_against_free_atoms_eV": {"r²SCAN+rVV10": 6.79, "PBEsol": 7.6, "rev-vdW-DF2": 7.12, "RPBE": 6.37}, "first_layer_buried_under_the_substrate's_top_layer_over_lying_on_it_eV": {"r²SCAN+rVV10": 1.57, "PBEsol": 1.43, "rev-vdW-DF2": 1.36, "RPBE": 1.36}, "free_atom's_unpaired_electrons": {"r²SCAN+rVV10": 4.0, "PBEsol": 4.0, "rev-vdW-DF2": 2.0, "RPBE": 2.0}, "bulk_metal_cohesive_energy_eV": {"r²SCAN+rVV10": 5.96, "PBEsol": 6.79, "rev-vdW-DF2": 6.35, "RPBE": 5.66}, "in_r²SCAN+rVV10": {"surface_cell_ang": [[3.294, 0.0], [0.0, 3.294]], "bulk_metal": "hcp, with a = 3.234 Å and c = 5.139 Å", "principal_strains_of_the_layers_percent": {"against fcc (100) at the same volume per atom": [2.8, 2.8]}, "clean_slab": {"work_function_eV": 3.91}, "with 1 layer": {"neighbours_beneath_from_the_first_layer_up": ["4 Ta at 2.91 Å and 1 Ta at 3.36 Å, and straight above Ta at a depth of 3.36 Å"], "bader_charges_from_the_first_layer_up_e": [0.5], "Hirshfeld_moments_from_the_first_layer_up_muB": [0.22], "top_layer's_d_band_centre_within_-10_to_8_eV_of_the_Fermi_level_eV": 1.56, "work_function_eV": 3.77, "atoms_ang": ["Ta 0.000 0.000 2.000", "Ta 1.647 1.647 3.647", "Ta 0.000 0.000 5.256", "Ta 1.647 1.647 6.947", "Ta 0.000 0.000 8.589", "Ta 1.647 1.647 10.232", "Ta 0.000 0.000 11.888", "Ta 1.647 1.647 13.541", "Ta 0.000 0.000 15.205", "Ta 1.647 1.647 16.821", "Zr 3.294 3.294 18.568"]}, "with 2 layers": {"neighbours_beneath_from_the_first_layer_up": ["4 Ta at 3.02 Å and 1 Ta at 3.49 Å, and straight above Ta at a depth of 3.49 Å", "4 Zr at 3.08 Å, and straight above Ta at a depth of 3.93 Å"], "bader_charges_from_the_first_layer_up_e": [0.63, -0.18], "Hirshfeld_moments_from_the_first_layer_up_muB": [0.02, 0.58], "top_layer's_d_band_centre_within_-10_to_8_eV_of_the_Fermi_level_eV": 1.48, "work_function_eV": 3.97, "atoms_ang": ["Ta 0.000 0.000 2.000", "Ta 1.647 1.647 3.647", "Ta 0.000 0.000 5.257", "Ta 1.647 1.647 6.945", "Ta 0.000 0.000 8.589", "Ta 1.647 1.647 10.234", "Ta 0.000 0.000 11.882", "Ta 1.647 1.647 13.546", "Ta 0.000 0.000 15.196", "Ta 1.647 1.647 16.766", "Zr 3.294 3.294 18.683", "Zr 4.941 4.941 20.697"]}, "with 3 layers": {"neighbours_beneath_from_the_first_layer_up": ["4 Ta at 3.00 Å and 1 Ta at 3.46 Å, and straight above Ta at a depth of 3.46 Å", "4 Zr at 3.19 Å, and straight above Ta at a depth of 4.07 Å", "4 Zr at 3.08 Å, and straight above Zr at a depth of 4.20 Å"], "Hirshfeld_moments_from_the_first_layer_up_muB": [0.02, -0.02, 0.57], "top_layer's_d_band_centre_within_-10_to_8_eV_of_the_Fermi_level_eV": 1.41, "work_function_eV": 4.01, "atoms_ang": ["Ta 0.000 0.000 2.000", "Ta 1.647 1.647 3.647", "Ta 0.000 0.000 5.257", "Ta 1.647 1.647 6.946", "Ta 0.000 0.000 8.590", "Ta 1.647 1.647 10.235", "Ta 0.000 0.000 11.885", "Ta 1.647 1.647 13.546", "Ta 0.000 0.000 15.201", "Ta 1.647 1.647 16.774", "Zr 3.294 3.294 18.662", "Zr 4.941 4.941 20.848", "Zr 6.588 6.588 22.867"]}, "with the buried layer": {"top_atoms_ang": ["Ta 1.647 1.647 13.534", "Ta 0.000 0.000 15.140", "Zr 1.647 1.647 16.986", "Ta 3.294 3.294 18.718"]}}, "run_times": ["r²SCAN+rVV10 relaxation of a bulk metal in the DFT code, 2 runs (1 to 2 atoms): 12 to 15 s each on 8 vCPUs (AMD EPYC).", "r²SCAN+rVV10 relaxation of a clean slab (10 atoms): 170 s on 16 vCPUs (AMD EPYC).", "r²SCAN+rVV10 relaxation of whole layers, with the search for lower states, in the DFT code, 4 runs (11 to 13 atoms): 357 to 652 s each on 8 vCPUs (AMD EPYC).", "r²SCAN+rVV10 relaxation of whole layers from a shifted start, with no symmetry, in the DFT code, 8 runs (11 to 13 atoms): 313 to 1,103 s each on 8 vCPUs (AMD EPYC, Intel Xeon).", "PBEsol relaxation of a bulk metal in the DFT code, 2 runs (1 to 2 atoms): 8 to 10 s each on 8 vCPUs (AMD EPYC).", "PBEsol relaxation of a clean slab (10 atoms): 13 s on 16 vCPUs (AMD EPYC).", "PBEsol relaxation of whole layers, with the search for lower states, in the DFT code, 4 runs (11 to 13 atoms): 161 to 709 s each on 8 vCPUs (AMD EPYC).", "PBEsol relaxation of whole layers from a shifted start, with no symmetry, in the DFT code, 4 runs (11 to 13 atoms): 94 to 653 s each on 8 vCPUs (AMD EPYC, Intel Xeon).", "rev-vdW-DF2 relaxation of a bulk metal in the DFT code, 2 runs (1 to 2 atoms): 11 to 14 s each on 8 vCPUs (AMD EPYC).", "rev-vdW-DF2 relaxation of a clean slab (10 atoms): 19 s on 16 vCPUs (AMD EPYC).", "rev-vdW-DF2 relaxation of whole layers, with the search for lower states, in the DFT code, 4 runs (11 to 13 atoms): 226 to 604 s each on 8 vCPUs (AMD EPYC).", "rev-vdW-DF2 relaxation of whole layers from a shifted start, with no symmetry, in the DFT code, 4 runs (11 to 13 atoms): 117 to 465 s each on 8 vCPUs (AMD EPYC).", "RPBE relaxation of a bulk metal in the DFT code, 2 runs (1 to 2 atoms): 9 s each on 8 vCPUs (AMD EPYC).", "RPBE relaxation of a clean slab (10 atoms): 15 s on 16 vCPUs (AMD EPYC).", "RPBE relaxation of whole layers, with the search for lower states, in the DFT code, 4 runs (11 to 13 atoms): 175 to 359 s each on 8 vCPUs (AMD EPYC).", "RPBE relaxation of whole layers from a shifted start, with no symmetry, in the DFT code, 4 runs (11 to 13 atoms): 94 to 605 s each on 8 vCPUs (AMD EPYC).", "r²SCAN+rVV10 single point of a clean slab, with the search for lower states, in the DFT code (10 atoms): 134 s on 16 vCPUs (AMD EPYC).", "r²SCAN+rVV10 states of a free atom in the DFT code (1 atoms): 291 s on 8 vCPUs (AMD EPYC).", "PBEsol single point of a clean slab, with the search for lower states, in the DFT code (10 atoms): 64 s on 16 vCPUs (AMD EPYC).", "PBEsol states of a free atom in the DFT code (1 atoms): 100 s on 8 vCPUs (AMD EPYC).", "rev-vdW-DF2 single point of a clean slab, with the search for lower states, in the DFT code (10 atoms): 68 s on 16 vCPUs (AMD EPYC).", "rev-vdW-DF2 states of a free atom in the DFT code (1 atoms): 60 s on 8 vCPUs (AMD EPYC).", "RPBE single point of a clean slab, with the search for lower states, in the DFT code (10 atoms): 77 s on 16 vCPUs (AMD EPYC).", "RPBE states of a free atom in the DFT code (1 atoms): 22 s on 8 vCPUs (AMD EPYC)."]}